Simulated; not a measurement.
{"formula": "Pt3Ga2Bi", "space_group": "Cmcm", "property": "plasma frequency and Fermi velocity", "method": {"name": "r²SCAN", "program": "The DFT code and BoltzTraP2 26.3.1", "known_error": "In our tests on 28 metals, its plasma frequencies missed the measured ones by 13% in the median and were mostly too high, most of all in the magnets Fe and FeSn, at 1.7 and 2.6 times the measured."}, "notes": ["BoltzTraP2 interpolated the bands from 2808 irreducible k-points. The sums over the Fermi surface are at 300 K, without spin–orbit coupling. The plasma frequency is Drude's, unscreened. All electrons are taken to have one mean free path λ, which isn't calculated. Correlations that make electrons heavier are left out."], "values": {"plasma_frequency_eV": 5.13, "rms_fermi_velocity_1e5_m_per_s": 7.16, "resistivity_times_mean_free_path_1e-16_ohm_m2": 14.3, "lowest_plasma_frequency_eV": 4.63, "highest_plasma_frequency_eV": 5.48, "resistivity_times_mean_free_path_along_best_axis_1e-16_ohm_m2": 12.4, "resistivity_times_mean_free_path_along_worst_axis_1e-16_ohm_m2": 17.1}, "structure": {"cell": {"a": 11.781, "b": 6.929, "c": 5.503}, "sites": [["Pt", "4a", 0, 0, 0], ["Pt", "8e", 0.3081, 0, 0], ["Ga", "8g", 0.1604, 0.1787, 0.25], ["Bi", "4c", 0, 0.6582, 0.25]], "relaxed_in": "r²SCAN", "starting_structure": "a guess, made by putting other elements into a known structure and scaling its cell"}, "ground_state": {"method": "r²SCAN", "program": "dft", "energy_above_hull_meV_per_atom": 55, "magnetic_order": "none"}, "notes_on_the_results": {"notes": ["The plasma frequency is 5.48 eV along b, 5.24 along a and 4.63 along c, with a root mean square of 5.13. On their own k-mesh, these sums have 0.37 states per eV and atom at the Fermi level.", "The resistivity times λ is 12.4 × 10⁻¹⁶ Ω m² along b, 14.2 along a and 17.1 along c, with a harmonic mean of 14.3."]}, "run_times": {"this_property": ["r²SCAN single point with band energies, 11 runs (12 atoms, 192 k-points): from 11 s (bands at 68 k-points) to 46 s (bands at 320 k-points) on 16 vCPUs, summing to 5.4 min.", "BoltzTraP2, band interpolation and Boltzmann transport, 5 runs (12 atoms, 6 bands): from 6 s (68 irreducible k-points) to 49 s (2,808 irreducible k-points) on 4 vCPUs (Intel Xeon), summing to 80 s.", "Together these used 92 vCPU-minutes."]}}